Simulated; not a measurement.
{"formula": "SrMgIr2Si", "space_group": "P4/nmm", "property": "orbital make-up of the electronic states", "method": {"name": "r²SCAN, with Löwdin's projections of the states", "program": "our DFT code", "known_error": "In our tests on 61 crystals, our DFT code and VASP agreed within 0.05 eV on a centre and 1 point on a share nine times in ten, but another choice of orbitals often changes a share by 10 to 60% of itself, and typically moves a centre by 0.1 eV, or by 0.3 for an early metal's d and 0.7 for a metal's p."}, "notes": ["Our DFT code projects the states on free atoms' orbitals, made orthogonal by Löwdin's method, and our own script averages over energy, so counts and shares are approximate.", "A shell's centre is the mean energy of the middle 80% of its filled states, over all its element's atoms, and its marks are the means around their 10% and 90% points. Its count includes its share of the bonds, so a formally empty shell has one too.", "Energies are from the Fermi level, and states are counted down to −12 eV, or −17 for Si 3p. A shell may have gaps between its marks, so its centre is a mean and needn't be a level. Weight in a distant band can pull a mark far out, and the centre too.", "Densities of states are of both spins, and are converged to about 5%, except beside narrow peaks and in dips. Those at the Fermi level are averaged over about 0.1 eV, so beside a steep edge they take in its tail.", "The rest of the states lies in shells that aren't named, such as most elements' outer s, or in no orbital, as between the atoms. Most metals' empty p shells aren't projected on, so their neighbours' counts and shares take in part of that weight.", "The empty d shell of Sr is projected on for the shares, and not for the counts.", "The d shell of Sr is wide enough to take in part of the neighbours' states, so its weight at the Fermi level can be too high.", "These states are calculated without spin–orbit coupling, which would split Ir 5d."], "values": {"filled_shells": {"Ir 5d": {"electrons_per_atom": 8.5, "centre_eV": -2.54, "lower_mark_eV": -4.9, "upper_mark_eV": -1.2}, "Si 3p": {"electrons_per_atom": 2.9, "centre_eV": -4.15, "lower_mark_eV": -6.1, "upper_mark_eV": -1.2}}, "states_at_the_fermi_level_per_eV_per_atom": 0.22, "mean_states_per_eV_per_atom_in_ranges_from_the_fermi_level": {"−1.5 to 0 eV": 0.53, "−0.3 to 0 eV": 0.21, "0 to 0.3 eV": 0.23, "0 to 1.5 eV": 0.37}, "shares_at_the_fermi_level_percent": {"Ir 5d": 35, "Si 3p": 17, "Sr 4d": 14, "the rest": 34}, "states_at_the_fermi_level_per_eV_per_atom_of_its_element": {"Sr 4d": 0.16, "Ir 5d": 0.2, "Si 3p": 0.18}}, "structure": {"origin_choice": 2, "cell": {"a": 4.197, "c": 10.661}, "sites": [["Sr", "2c", 0.25, 0.25, 0.2554], ["Mg", "2a", 0.75, 0.25, 0], ["Ir", "2b", 0.75, 0.25, 0.5], ["Ir", "2c", 0.25, 0.25, 0.8372], ["Si", "2c", 0.25, 0.25, 0.6133]], "relaxed_in": "r²SCAN", "starting_structure": "a guess, made by putting other elements into another crystal's structure, and relaxing or resizing it with learned potentials"}, "ground_state": {"method": "r²SCAN", "program": "our DFT code", "energy_above_hull_meV_per_atom": 0, "magnetic_order": "none"}, "notes_on_the_results": {"notes": ["Within 1.5 eV of the Fermi level the density of states, per eV and atom and averaged over about 0.1 eV, is highest (1.62) at the lower end of that range. Within 1.5 eV of the Fermi level it is lowest (0.21) at −0.15 eV."]}, "run_times": {"this_property": ["Our DFT code, r²SCAN single point with density of states, 2 runs (10 atoms, 324 k-points, 1,792-point k-mesh for the density of states): 17 to 20 s each on 16 vCPUs (AMD EPYC).", "Of these, the runs added for the analysis of the shells (methods run: r²SCAN) used 4.5 vCPU-minutes.", "Of these, the runs added for the analysis of the Fermi level (methods run: r²SCAN) used 5.3 vCPU-minutes.", "A calculation may also rest on runs that weren't added for it."]}}